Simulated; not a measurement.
{"formula": "Ba3Lu2OsO9", "space_group": "P-3m1", "property": "plasma frequency and Fermi velocity", "method": {"name": "r²SCAN", "program": "The DFT code and BoltzTraP2 26.3.1", "known_error": "In our tests on 28 metals, its plasma frequencies missed the measured ones by 13% in the median and were mostly too high, most of all in the magnets Fe and FeSn, at 1.7 and 2.6 times the measured."}, "notes": ["BoltzTraP2 interpolated the bands from 306 irreducible k-points. The sums over the Fermi surface are at 300 K, without spin–orbit coupling. The plasma frequency is Drude's, unscreened. All electrons are taken to have one mean free path λ, which isn't calculated. Correlations that make electrons heavier are left out.", "These are the figures of the magnetic order that is given, and can change much with that order.", "The remaining notes are on the crystal's structure and ground state.", "Without a U, r²SCAN can turn an insulating oxide or halide with moments into a metal.", "The magnetic orders were compared without spin–orbit coupling, which is strong on Os, and can change which is lowest.", "r²SCAN can give a metal moments that are too large, or that the real one lacks, and can choose the wrong order."], "caution": "The crystal's structure or ground state is in some doubt; see the notes after the results.", "values": {"plasma_frequency_eV": 1.09, "rms_fermi_velocity_1e5_m_per_s": 1.28, "resistivity_times_mean_free_path_1e-16_ohm_m2": 57.0, "lowest_plasma_frequency_eV": 0.67, "highest_plasma_frequency_eV": 1.25, "resistivity_times_mean_free_path_along_best_axis_1e-16_ohm_m2": 45.0, "resistivity_times_mean_free_path_along_worst_axis_1e-16_ohm_m2": 122, "spin_polarisation_of_current_percent": 100}, "structure": {"cell": {"a": 5.948, "c": 7.269}, "sites": [["Ba", "1a", 0, 0, 0], ["Ba", "2d", "1/3", "2/3", 0.3192], ["Lu", "2d", "1/3", "2/3", 0.8315], ["Os", "1b", 0, 0, 0.5], ["O", "3e", 0.5, 0, 0], ["O", "6i", 0.154, 0.846, 0.6506]], "relaxed_in": "r²SCAN", "starting_structure": "a guess, made by putting other elements into another crystal's structure, and relaxing or resizing it with learned potentials"}, "ground_state": {"method": "r²SCAN", "program": "dft", "energy_above_hull_meV_per_atom": 0, "magnetic_order": "ferromagnetic", "kind_of_order_is_decided_in_this_method": false}, "notes_on_the_results": {"notes": ["The plasma frequency is 1.25 eV in the ab plane and 0.67 along c, with a root mean square of 1.09.", "The resistivity times λ is 45.0 × 10⁻¹⁶ Ω m² in the ab plane and 122 along c, with a harmonic mean of 57.0.", "The mean plasma frequency is 1.09 eV for the majority spin and 0.00 eV for the minority spin, which add in squares. In these sums the two spins have 0.41 and 0.00 states per eV and atom. With one relaxation time, the current's spin polarisation is 100%, in favour of the majority spin.", "The remaining notes are on the crystal's structure and ground state.", "The magnetic order is undecided, since the lowest states are too close to rank with confidence.", "The Os ions lie on a symmetry axis and, by a rough count from the net moment, may have their d level partly filled. Uniform strains that split it led to no clearly lower state, but no run started from a Jahn–Teller distortion that alternates from ion to ion. So r²SCAN could have missed a gap that needs such a distortion, or an order of the orbitals or charges.", "The ground state's Fermi level lies about 0.2 eV below a gap of about 0.5 eV, with 1 hole between them for every 15 atoms.", "Spin–orbit coupling takes the ground state's density of states at the Fermi level from 0.40 to 0.26 per eV per atom."]}, "run_times": {"this_property": ["r²SCAN single point with band energies, 5 runs (15 atoms, 576 k-points, spin-polarised): from 26 s (bands at 306 k-points) to 73 s (bands at 320 k-points) on 16 vCPUs, summing to 3.6 min.", "BoltzTraP2, band interpolation and Boltzmann transport, 3 runs (15 atoms, 3 bands): from 2 s (55 irreducible k-points) to 3 s (306 irreducible k-points) on 4 vCPUs (AMD EPYC), summing to 7 s.", "Together these used 58 vCPU-minutes."]}}